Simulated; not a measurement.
{"material": "amorphous Al₆₇Si₃₃ oxide", "family": "silicate, aluminate and oxynitride glasses", "design": {"Al": 67, "Mg": 0, "Sr": 0, "La": 0, "Y": 0, "Sc": 0, "Ta": 0, "Ti": 0, "nitrogen": 0}, "nominal_atomic_percent": {"Al": 25.14, "Si": 12.38, "O": 62.48}, "method": "One small cell of this glass, which a learned potential quenched from the melt. r²SCAN in the DFT code relaxed the atoms without spin, in a cell whose volume the potential had set, and HSE06 was run on the result. A gap lies between a cell's highest filled and lowest empty levels at Γ, so tail and defect states count. The formation energy is from the elements' crystals and O₂ and N₂ molecules, with no correction. The quench is many orders of magnitude faster than any real melt's, and the glass has no hydrogen or pores, so a deposited film may be denser or lighter. This composition may crystallise or unmix when it is really melted.", "check_against_measurements": "None of these values has been checked against measurements.", "atoms_in_the_cell": {"Al": 20, "O": 50, "Si": 10}, "shows_crystalline_order": false, "formation_energy_ev_per_atom": -3.048, "r2scan_gap_ev": 4.337, "hse06_gap_ev": 5.449, "relaxation": {"converged": true, "steps": 5, "energy_change_ev": -0.065, "largest_force_left_ev_per_angstrom": 0.058}, "structure_from_the_learned_potential": {"cubic_cell_side_angstrom": 10.068, "positions_angstrom": {"Al": [[5.494, 6.606, 1.187], [4.573, 5.579, 8.29], [4.91, 3.998, 2.013], [1.925, 4.839, 6.971], [3.998, 0.494, 5.273], [3.616, 7.243, 5.887], [3.341, 5.748, 3.281], [5.329, 3.247, 4.628], [7.623, 6.763, 8.855], [3.439, 2.592, 7.213], [7.563, 4.724, 3.321], [1.439, 2.136, 4.904], [0.538, 7.139, 7.167], [6.773, 4.077, 9.29], [6.219, 9.409, 1.016], [9.906, 4.475, 9.283], [2.334, 1.634, 2.482], [8.08, 7.75, 5.742], [10.048, 3.904, 2.413], [6.398, 5.481, 6.352]], "O": [[8.302, 9.408, 5.918], [8.355, 3.162, 2.675], [1.665, 5.782, 3.698], [6.7, 4.45, 4.913], [5.918, 2.636, 3.03], [2.823, 1.218, 4.149], [3.009, 9.361, 8.918], [10.027, 2.879, 8.567], [2.221, 7.901, 0.971], [6.752, 7.331, 4.684], [6.076, 8.044, 2.326], [7.556, 2.522, 9.299], [6.018, 4.412, 7.709], [3.36, 6.736, 8.888], [4.155, 4.243, 3.754], [7.402, 8.474, 9.874], [5.975, 6.058, 9.552], [0.474, 7.964, 3.036], [0.367, 4.415, 0.853], [4.802, 8.162, 0.425], [7.513, 6.665, 7.046], [4.678, 2.154, 5.837], [5.214, 0.661, 0.52], [3.602, 8.958, 6.278], [3.898, 2.023, 8.789], [8.25, 1.784, 6.89], [4.028, 5.644, 1.662], [1.126, 8.781, 7.197], [9.719, 6.986, 5.398], [1.134, 2.817, 3.192], [0.579, 5.468, 7.94], [9.828, 8.798, 0.755], [4.152, 7.175, 4.125], [1.584, 0.183, 1.943], [4.87, 6.332, 6.631], [5.163, 9.604, 4.332], [9.091, 0.374, 8.923], [8.257, 5.163, 9.346], [7.355, 0.519, 1.927], [9.26, 7.7, 8.477], [3.383, 4.333, 7.783], [2.629, 0.988, 6.779], [9.255, 5.415, 3.346], [6.411, 5.255, 2.139], [3.541, 2.478, 1.487], [5.433, 3.457, 0.346], [2.104, 6.461, 6.259], [0.079, 1.153, 5.191], [7.631, 1.403, 4.429], [1.968, 3.35, 6.052]], "Si": [[0.291, 6.593, 3.882], [4.516, 2.034, 0.169], [8.635, 0.87, 5.609], [7.362, 1.775, 2.897], [5.577, 8.129, 3.882], [2.489, 9.559, 7.403], [3.331, 8.032, 9.832], [1.049, 8.771, 1.702], [8.962, 8.968, 9.502], [8.75, 1.91, 8.434]]}}, "structure_relaxed_by_dft": {"cubic_cell_side_angstrom": 10.068, "positions_angstrom": {"Al": [[5.494, 6.609, 1.183], [4.573, 5.57, 8.306], [4.904, 3.992, 2.013], [1.936, 4.836, 6.978], [3.99, 0.497, 5.291], [3.631, 7.241, 5.895], [3.346, 5.759, 3.278], [5.335, 3.233, 4.628], [7.633, 6.755, 8.861], [3.435, 2.593, 7.225], [7.559, 4.718, 3.316], [1.427, 2.131, 4.91], [0.562, 7.143, 7.173], [6.79, 4.06, 9.307], [6.222, 9.425, 0.999], [9.92, 4.469, 9.281], [2.334, 1.635, 2.488], [8.074, 7.765, 5.764], [10.04, 3.872, 2.386], [6.396, 5.456, 6.372]], "O": [[8.289, 9.42, 5.944], [8.342, 3.153, 2.652], [1.666, 5.795, 3.696], [6.698, 4.449, 4.915], [5.912, 2.63, 3.025], [2.819, 1.219, 4.157], [2.985, 9.363, 8.932], [10.018, 2.884, 8.54], [2.233, 7.909, 0.976], [6.76, 7.352, 4.688], [6.08, 8.04, 2.327], [7.559, 2.504, 9.332], [6.016, 4.398, 7.733], [3.36, 6.746, 8.88], [4.163, 4.251, 3.759], [7.416, 8.476, 9.854], [5.978, 6.054, 9.558], [0.451, 7.964, 3.008], [0.39, 4.4, 0.847], [4.807, 8.168, 0.413], [7.503, 6.655, 7.047], [4.683, 2.155, 5.849], [5.198, 0.676, 0.548], [3.62, 8.952, 6.297], [3.885, 2.014, 8.8], [8.218, 1.807, 6.896], [4.032, 5.648, 1.665], [1.137, 8.787, 7.18], [9.715, 6.998, 5.383], [1.128, 2.813, 3.195], [0.592, 5.473, 7.939], [9.852, 8.807, 0.7], [4.168, 7.178, 4.135], [1.579, 0.188, 1.948], [4.87, 6.306, 6.634], [5.172, 9.617, 4.331], [9.087, 0.374, 8.884], [8.266, 5.155, 9.346], [7.363, 0.505, 1.927], [9.256, 7.693, 8.447], [3.38, 4.327, 7.809], [2.638, 0.981, 6.771], [9.256, 5.403, 3.335], [6.408, 5.252, 2.14], [3.539, 2.494, 1.495], [5.423, 3.468, 0.343], [2.118, 6.46, 6.261], [0.062, 1.161, 5.207], [7.614, 1.403, 4.438], [1.971, 3.345, 6.054]], "Si": [[0.28, 6.597, 3.862], [4.506, 2.043, 0.174], [8.615, 0.892, 5.627], [7.353, 1.763, 2.89], [5.592, 8.141, 3.879], [2.496, 9.56, 7.408], [3.332, 8.039, 9.829], [1.05, 8.776, 1.684], [8.969, 8.972, 9.459], [8.738, 1.913, 8.433]]}}, "run_times": ["a learned potential's quench at 7 K/ps in LAMMPS, 4 melts to a run, 4 runs (397 to 400 atoms): 4,119 to 4,486 s each on 4 vCPUs (AMD EPYC).", "a learned potential's quench of 6 small cells in LAMMPS (80 atoms): 161 s on 4 vCPUs (Intel Xeon).", "r²SCAN relaxation, 6 runs (80 atoms): 19 to 34 s each on 16 vCPUs (AMD EPYC, Intel Xeon).", "r²SCAN single point, 6 runs (80 atoms): 5 to 8 s each on 16 vCPUs (AMD EPYC, Intel Xeon).", "HSE06 single point, 6 runs (80 atoms): 10 to 19 s each on 16 vCPUs (AMD EPYC, Intel Xeon)."]}